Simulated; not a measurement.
{"property": "how strain changes a point defect's energies", "host": "β-Si3N4", "formula": "Si3N4", "defect": "O on a site of N paired with O on a site of N", "symbol": "O_N–O_N", "method": "Plane-wave PAW DFT, in a supercell of 168 sites with one k-point away from Γ, Gaussian smearing of 0.01 eV and no symmetry, at 0 K and without vibrations, dispersion or spin–orbit coupling. Each charge starts from its own lowest site, structure and spin, which a search of many sites, rebonded shapes and random moves had found in r²SCAN and HSE06, without strain and with an older build. HSE06 relaxed the atoms to 0.005 eV/Å without strain, and to 0.01 at each strain of the series. DD-r²SCAN and r²SCAN each moved the atoms again, without strain. Each method has its own lattice and elastic constants, and its cutoff's middle is 510 eV in HSE06, 570 eV in DD-r²SCAN and 570 eV in r²SCAN. DD-r²SCAN is a dielectric-dependent global hybrid on r²SCAN, whose 24.8% of exact exchange is the inverse of r²SCAN's optical permittivity. Each relaxed cell was searched for lower electronic states. A strained one starts from the unstrained structure and magnetic order, so another form may come lower under strain. Dipoles come from the stress less the perfect supercell's, averaged over the defect's own symmetry. Charged formation energies have Kumagai and Oba's correction, with r²SCAN's static permittivity and its slope in the strain. Their dipoles take the band edge's own slope, in place of the program's estimated offset.", "known_error": "Against measurements, and as a share of their mean size, HSE06 missed the volumes of 12 dopants in Si, Ge, GaAs and diamond by 20% on average, the pressure shifts of 16 levels in Si, Ge, GaAs and InP by 19%, and the traceless dipoles of 6 defects in Si and diamond by 26%, with every clear sign right. Most of those levels' shifts are largely the band's own. No other host was checked, and so no oxide or nitride.", "definitions": "Strain and stress are positive in tension. The conventional cell's a lies along x and its b in the plane of x and y, and tensors are listed as xx, yy, zz, yz, xz and xy. The elastic dipole is minus the formation energy's slope in the strain, with the atoms' chemical potentials fixed. The relaxation volume is that energy's slope in the pressure, where 1 Å³ is 6.24 meV/GPa. It's the crystal's change of volume at a fixed number of sites. An atom's listed neighbours are only its nearest, and may leave out bonds that are over about a tenth longer. A charged defect's values depend on where its electrons go, and have the Fermi level tied to the valence band's top unless they name the conduction band. Where a strain splits either edge, dipoles and slopes take its mean, while the series takes the highest valence state and the lowest conduction one. Under biaxial strain the crystal is a film on the named plane with a free face, and under uniaxial stress a bar along the named direction with free sides, both by linear elasticity. Slopes are for the printed orientation under each equivalent plane or direction. The series takes at each sign the one that lowers the energy most, as if the defect could turn. Each charge is oriented and turned by itself, so the difference of two charges' printed slopes needn't be a level's. The values hold only for the printed form and its copies under the host's symmetry. Any form on an unlike site or along an unlike bond wasn't strained, though it can lie close in energy and have slopes of the other sign.", "notes": ["At the charge +2: In the search this pair lay above its separated parts at every Fermi level, so it isn't bound, and would last only while they can't move.", "By the search it can also take the charge -3 and -2, at which it wasn't strained."], "host_crystal": {"space_group": "P6_3/m", "a_b_c_Å": {"HSE06": [7.598, 7.598, 2.903], "DD-r²SCAN": [7.566, 7.566, 2.892], "r²SCAN": [7.605, 7.605, 2.906]}, "volume_per_atom_Å3": {"HSE06": 10.36, "DD-r²SCAN": 10.24, "r²SCAN": 10.4}, "bulk_modulus_GPa": {"HSE06": 257, "DD-r²SCAN": 269, "r²SCAN": 254}, "elastic_constants_in_HSE06_GPa": {"C11": 439, "C12": 199, "C13": 116, "C33": 571, "C44": 109, "C66": 120}, "band_gap_eV": {"HSE06": 5.78, "DD-r²SCAN": 7.01, "r²SCAN": 4.99}, "gap_under_pressure_meV_per_GPa": {"HSE06": 13.8, "DD-r²SCAN": 14.1, "r²SCAN": 14.4}, "dipole_to_add_per_unit_charge_for_the_conduction_band_in_HSE06_eV": [-4.3, -4.3, 21.1, 0.0, 0.0, 0.0]}, "states": [{"charge": 2, "net_spin_μB": 0, "structure_in_HSE06": {"point_group_within_0.1_Å": "-6", "in_words": "One O has 3 Si at 1.79 Å, and lies on a site of N, which in the perfect crystal has 3 neighbours at a mean 1.73 Å. A second has the same distances.", "nearest_atoms_Å": ["O 0.00 0.00 -1.43", "O 0.00 0.00 1.43", "Si -0.21 -1.78 -1.46", "Si -1.44 1.08 -1.46", "Si 1.65 0.70 -1.46", "Si -0.21 -1.78 1.46", "Si -1.44 1.08 1.46", "Si 1.65 0.71 1.46"]}, "Bader_charges_and_volumes_in_HSE06": "O -1.72 e and 12.5 Å³; O -1.72 e and 12.5 Å³; the perfect host's N -2.39 e and 15.7 Å³; the perfect host's Si +3.19 e and 3.2 Å³", "elastic_dipole_eV": {"HSE06": [-3.6, -3.6, -2.7, 0.0, 0.0, 0.0], "DD-r²SCAN": [-4.1, -4.1, -3.2, 0.0, 0.0, 0.0], "r²SCAN": [-3.6, -3.6, -2.7, 0.0, 0.0, 0.0]}, "relaxation_volume_Å3": {"HSE06": -2.1, "DD-r²SCAN": -2.3, "r²SCAN": -2.1}, "relaxation_volume_with_the_Fermi_level_at_the_conduction_band_Å3": {"HSE06": 2.3, "DD-r²SCAN": 2.2, "r²SCAN": 2.5}, "slopes_of_the_formation_energy": {"meV_per_%_of_biaxial_strain": {"(0 0 1)": {"HSE06": 62, "DD-r²SCAN": 70, "r²SCAN": 61}}, "meV_per_%_of_strain_under_uniaxial_stress": {"[1 0 0], [1 1 0], [0 1 0]": {"HSE06": 18, "DD-r²SCAN": 20, "r²SCAN": 18}}}}, {"charge": 0, "net_spin_μB": 0, "structure_in_HSE06": {"point_group_within_0.1_Å": "1", "in_words": "One O lies between the sites, with 2 Si at 1.61 to 1.62 Å. One O has 2 Si at 1.62 to 1.66 Å, and lies 0.31 Å from a site of N, which in the perfect crystal has 3 neighbours at a mean 1.73 Å. A site of N, which in the perfect crystal has 3 neighbours at a mean 1.73 Å, is empty, with 1 Si at 1.36 Å and 2 Si at 1.90 to 1.94 Å from its middle. The host's other largest moves are Si by 0.69 Å.", "nearest_atoms_Å": ["O -0.14 0.31 -0.55", "O 0.00 -0.14 1.86", "Si 1.12 -0.69 -0.53", "Si -1.60 0.67 -1.15", "Si 0.95 -0.61 3.10", "Si -1.49 0.54 1.65", "Si 1.17 -0.77 -2.80"]}, "elastic_dipole_eV": {"HSE06": [12.7, 13.1, 8.4, 4.9, -7.2, -1.4], "DD-r²SCAN": [13.2, 13.4, 8.6, 5.2, -7.6, -1.4], "r²SCAN": [12.6, 13.1, 8.5, 5.0, -7.2, -1.4]}, "relaxation_volume_Å3": {"HSE06": 7.2, "DD-r²SCAN": 7.1, "r²SCAN": 7.3}, "slopes_of_the_formation_energy": {"meV_per_%_of_biaxial_strain": {"(0 0 1)": {"HSE06": -224, "DD-r²SCAN": -231, "r²SCAN": -223}}, "meV_per_%_of_strain_under_uniaxial_stress": {"[1 0 0]": {"HSE06": -62, "DD-r²SCAN": -65, "r²SCAN": -61}, "[1 1 0]": {"HSE06": -48, "DD-r²SCAN": -50, "r²SCAN": -49}, "[0 1 0]": {"HSE06": -84, "DD-r²SCAN": -85, "r²SCAN": -83}}}}], "levels": [{"transition": "(+2/0)", "notes": ["These charges' lowest forms are different centres, on unlike sites, along unlike axes or with their parts exchanged. So this level and its shifts hold only if the defect can move from one to the other."], "above_the_valence_band_eV": {"HSE06": 3.09, "DD-r²SCAN": 3.74, "r²SCAN": 2.49}, "growth_of_its_distance_from_the_valence_band_meV_per_GPa": {"HSE06": 29, "DD-r²SCAN": 29, "r²SCAN": 29}, "growth_of_its_distance_from_the_conduction_band_meV_per_GPa": {"HSE06": -15, "DD-r²SCAN": -15, "r²SCAN": -15}}], "agreement_of_the_methods": "Each of the defect's volumes and slopes has 3 methods. Of the 11 that aren't close to zero, they agree on every sign, and their range is a median 4% of the largest size. They agree on the order of the charges' volumes.", "series_in_HSE06": {"hydrostatic_pressure": {"volume_change_%": [-1.5, 0.0, 1.5], "pressure_GPa": [3.96, 0.0, -3.74], "band_gap_eV": [5.837, 5.784, 5.731], "charge_+2": {"change_in_formation_energy_meV": [-51, 0, 45], "the_same_at_the_conduction_band_meV": [56, 0, -61], "mean_distance_from_O_to_its_3_nearest_Si_Å": [1.784, 1.795, 1.807]}, "charge_0": {"change_in_formation_energy_meV": [171, 0, -175], "mean_distance_from_O_to_its_2_nearest_Si_Å": [1.623, 1.627, 1.631]}, "(+2/0)_between_different_centres_above_the_valence_band_eV": [3.196, 3.086, 2.976]}, "biaxial_strain_on_(0 0 1)": {"strain_%": [-2.0, -1.0, 0.0, 1.0, 2.0], "stress_GPa": [-12.24, -6.02, 0.0, 5.8, 11.34], "volume_change_per_unit_strain": 1.59, "band_gap_eV": [5.433, 5.61, 5.784, 5.918, 5.763], "rise_of_the_valence_top_beyond_its_mean_slope_meV": [2, 1, 0, 1, 4], "charge_+2": {"change_in_formation_energy_meV": [-155, -68, 0, 50, 85], "the_same_at_the_conduction_band_meV": [-856, -415, 0, 318, 43], "mean_distance_from_O_to_its_3_nearest_Si_Å": [1.761, 1.777, 1.795, 1.813, 1.832]}, "charge_0": {"change_in_formation_energy_meV": [430, 220, 0, -228, -461], "mean_distance_from_O_to_its_2_nearest_Si_Å": [1.615, 1.62, 1.627, 1.634, 1.641]}, "(+2/0)_between_different_centres_above_the_valence_band_eV": [3.378, 3.23, 3.086, 2.947, 2.813]}, "uniaxial_stress_along_[1 0 0]_unless_another_is_named": {"strain_%": [-1.0, 0.0, 1.0], "stress_GPa": [-3.38, 0.0, 3.43], "volume_change_per_unit_strain": 0.46, "band_gap_eV": [5.732, 5.784, 5.831], "charge_+2": {"change_in_formation_energy_meV": [-15, 0, 18], "the_same_at_the_conduction_band_meV": [-119, 0, 112], "mean_distance_from_O_to_its_3_nearest_Si_Å": [1.79, 1.795, 1.8]}, "charge_0": {"direction": ["[1 1 0]", null, "[0 1 0]"], "change_in_formation_energy_meV": [46, 0, -88], "mean_distance_from_O_to_its_2_nearest_Si_Å": [1.627, 1.627, 1.631]}, "(+2/0)_between_different_centres_above_the_valence_band_eV": [3.116, 3.086, 3.033]}}, "run_times": ["HSE06 relaxation and search for lower states of the perfect supercell, in the DFT code (168 atoms): 25 s on one H200.", "HSE06 relaxation and search for lower states, in the DFT code, 2 runs (168 atoms): 22 to 25 s each on one H200.", "HSE06 relaxations and searches for lower states under strain of the perfect supercell, in the DFT code, 4 runs (168 atoms): 36 to 72 s each on one H200.", "HSE06 relaxations and searches for lower states under strain, in the DFT code, 2 runs (168 atoms): 130 to 140 s each on one H200.", "HSE06 relaxations and searches for lower states under strain of the perfect supercell, in the DFT code (168 atoms): 38 s on one H100.", "DD-r²SCAN relaxation and search for lower states of the perfect supercell, in the DFT code (168 atoms): 33 s on one H100.", "DD-r²SCAN relaxation and search for lower states, in the DFT code (168 atoms): 37 s on one H200.", "DD-r²SCAN relaxation and search for lower states, in the DFT code (168 atoms): 35 s on one H100.", "r²SCAN relaxation and search for lower states of the perfect supercell, in the DFT code (168 atoms): 95 s on 8 vCPUs (AMD EPYC).", "r²SCAN relaxation and search for lower states, in the DFT code, 2 runs (168 atoms): 80 to 102 s each on 8 vCPUs (AMD EPYC)."]}